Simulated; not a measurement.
{"material": "P6₃/mmc MgMoN₂(10-10) on Pmc2₁ AlInN₂(100) [wurtzite (11-20)]", "family": "junctions of semiconductors and insulators", "design": {"substrate": "AlInN2", "film": "MgMoN2", "fit": 1}, "method": "One abrupt interface between two stoichiometric slabs in vacuum, at 0 K, with the film strained to the substrate. Indices are on the axes of each space group's standard setting. Each crystal was relaxed beforehand in r²SCAN+rVV10 in VASP. The learned potential PET-MAD ranked its faces and endings, and with D3 chose the arrangement, and but for magnetic metals and some other magnets set the film's thinning and inner displacements and each slab's far face, which DFT holds as they are. r²SCAN+rVV10 in our DFT code (PAW, 480 eV, dipole correction) relaxed up to 6 Å on each side of the interface, and the same atoms of each slab alone, for up to three pairs of endings. The values are those of the pair with the highest work of separation less the cost of its two cuts, which is the potential's less what the bare slabs gain in DFT. Band edges are those of the unstrained bulk crystals in HSE06, plus any spin–orbit shift from r²SCAN in VASP, lined up by the atoms' potentials in each slab's middle, and followed to the interface along any field there.", "check_against_measurements": {"summary": "The valence offsets were compared with published measurements on 103 pairs, whatever face was measured, and the conduction offsets on 40, many of them derived from measured gaps. They were 0.91 and 0.93 eV off (root mean square). Half of the valence offsets were within 0.38 eV, but 19 missed by over 1 eV, and the worst by 3.9 eV. Sorted afterwards, those with a face that is said to be made neutral by a partly filled plane, or with a warning of a field, did no better than predicting no change, and those with a gap of over 6 eV were about 1.2 eV off. The work and the dipole are unchecked. About a fifth of the library was added after this comparison: most of its magnets, ordered alloys and semimetals, every crystal of over 24 atoms, and those with Pr, Nd or a noble gas.", "properties": {"valence offset": {"bar": "missed, with a mean error in a change of 0.92 eV, against a bar of 0.35 and 1.76 for predicting no change", "least_change_taken_as_resolved": "0.95 eV"}, "conduction offset": {"bar": "missed, with a mean error in a change of 0.70 eV, against a bar of 0.35 and 1.42 for predicting no change", "least_change_taken_as_resolved": "0.95 eV"}}}, "warnings": ["Under this face, AlInN₂'s ordered cell has planes with unlike shares of In and Al, where a random alloy's are alike. So its bare levels and the values belong to this ordering and ending, and needn't be the alloy's.", "AlInN₂ is a small ordered cell, which stands for a crystal whose mixed atoms are usually disordered. Its gap and band edges may differ from a random one's by a few tenths of an eV.", "Nothing tests how far the two crystals would react in time, or whether this interface could be grown. Other faces, endings or oxygen contents can give very different values."], "caution": "Some of these results are doubtful; see the notes after them.", "substrate": {"formula": "AlInN2", "space_group": "Pmc2_1", "lattice_lengths_A": [3.288, 5.762, 5.368], "face": "(100)", "cells_in_the_ending": 1, "outer_planes_before_relaxing": "In₂N₂, Al₂N₂ at 1.6 Å", "on_the_relaxed_bare_face": "each element's outermost atom lies at a depth of 0.0 Å for N, 0.0 Å for In and 1.6 Å for Al", "hse06_gap_eV": 2.51, "r2scan_rvv10_gap_without_spin_orbit_coupling_eV": 1.75, "spin_orbit_coupling_included": true, "bare_ionisation_energy_eV": 5.72, "bare_electron_affinity_eV": 3.2}, "film": {"formula": "MgMoN2", "space_group": "P6_3/mmc", "lattice_lengths_A": [2.906, 2.906, 10.504], "face": "(10-10)", "cells_in_the_ending": 1, "outer_planes_before_relaxing": "Mo, N₂ at 0.8 Å, Mg₂ at 1.7 Å, MoN₂ at 2.5 Å", "on_the_relaxed_bare_face": "each element's outermost atom lies at a depth of 0.0 Å for Mo, 0.7 Å for N and 1.5 Å for Mg", "note": "The lattice lengths are the unstrained crystal's, and the bare levels the strained film's.", "hse06_gap_eV": 1.28, "r2scan_rvv10_gap_without_spin_orbit_coupling_eV": 0.87, "spin_orbit_coupling_included": true, "bare_ionisation_energy_eV": 3.51, "bare_electron_affinity_eV": 2.23}, "fit": "2 cells of MgMoN₂(10-10) on 2 of AlInN₂(100), with [1-210] along [010], in 61.9 Å² and 240 atoms; the film is strained by +2.2% and −0.9% in the plane and +0.0% along its normal", "values": {"valence_offset_eV": 1.78, "conduction_offset_eV": 0.55, "work_of_separation_J_per_m2": 1.57, "shortest_distance_across_A": 1.9, "interface_dipole_eV": -0.42, "alignment": "staggered (type II), with the lower conduction edge in AlInN₂ and the higher valence edge in MgMoN₂"}, "standard_errors": {}, "definitions": {"valence_offset_eV": "The film's valence edge less the substrate's.", "conduction_offset_eV": "The film's conduction edge less the substrate's.", "work_of_separation_J_per_m2": "The energy to part the interface into two relaxed slabs, with the film still strained.", "shortest_distance_across_A": "The shortest distance between an atom of the substrate and one of the film.", "interface_dipole_eV": "How far joining raises the film's levels against the substrate's, from where a common vacuum level puts them."}, "search": ["the learned potential PET-MAD, with D3's dispersion, relaxed 32 placings of 2 pairs of endings, and has a work of separation of 1.60 J/m² for this one", "AlInN₂ ends, before relaxing and in one cell of its face, in In₂N₂, Al₂N₂ at 1.6 Å", "MgMoN₂ ends, before relaxing and in one cell of its face, in Mo, N₂ at 0.8 Å, Mg₂ at 1.7 Å, MoN₂ at 2.5 Å", "AlInN₂'s indices are on its ordered cell's axes, and its (100) is the (11-20) face of its parent wurtzite"], "other_endings": ["in the same DFT with AlInN₂ ending in Al₂N₂, In₂N₂ at 1.6 Å, which ranks 0.38 J/m² behind: valence offset +2.79 eV, conduction offset +1.55 eV, dipole −0.50 eV and work of separation 1.19 J/m², with a bare ionisation energy of 6.79 eV for AlInN₂ and Mo–N nearest across (its joined cell's furthest atom, of Al, moved 0.37 Å; less sure, for a field in a slab, charge in r²SCAN's own bands and states deep in a bare slab's gap)"], "bonding": "shortest distance across 1.90 Å (Mo–N, the film's atom first); contacts within 1.17 times their covalent radii and 0.7 Å of both atoms' shortest: Mo–N 3.2 per nm² at 1.90 Å, Mg–In 1.6 per nm² at 2.97 Å", "structure": {"cell_A": [[0.0, 5.762, 0.0], [-10.736, 0.0, 0.0], [0.0, 0.0, 56.0]], "symbols": "Al Al N N In In N N Al Al N N In In N N Al Al N N In In N N Al Al N N In In N N Al Al N N In In N N Al Al N N In In N N Al Al N N In In N N Al Al N N In In N N Al Al N N In In N N Al Al N N In In N N Al Al N N In In N N Al Al N N In In N N Mo N N Mg Mg Mo N N Mo N N Mg Mg Mo N N Mo N N Mg Mg Mo N N Mo N N Mg Mg Mo N N Mo N N Mg Mg Mo N N Mo N N Mg Mg Mo N N Mo N N Mg Mg Mo N N Mo N N Mg Mg Mo N N Mo N N Mg Mg N N Mo Mo N N Mg Mg Mo N N Mo N N Mg Mg Mo N N Mo N N Mg Mg Mo N N Mo N N Mg Mg Mo N N Mo N N Mg Mg Mo N N Mo N N Mg Mg Mo N N Mo N N Mg Mg Mo N N Mo N N Mg Mg Mo N N Mo N N Mg Mg N N Mo", "substrate_atoms": 96, "positions_from_the_learned_potential_A": [[-2.61, 3.59, 6.87], [-5.29, 2.18, 6.87], [-0.86, 3.67, 6.55], [-3.54, 2.1, 6.55], [-5.39, 4.79, 8.14], [-2.71, 0.98, 8.14], [-3.22, 4.67, 8.26], [-0.54, 1.09, 8.26], [-2.67, 3.79, 9.9], [-5.35, 1.97, 9.9], [-0.78, 3.68, 9.85], [-3.47, 2.08, 9.85], [-5.36, 4.75, 11.51], [-2.68, 1.01, 11.51], [-3.18, 4.67, 11.51], [-0.5, 1.09, 11.51], [-2.67, 3.81, 13.15], [-5.36, 1.96, 13.15], [-0.8, 3.65, 13.15], [-3.48, 2.11, 13.15], [-5.36, 4.75, 14.8], [-2.68, 1.01, 14.8], [-3.18, 4.67, 14.8], [-0.5, 1.09, 14.8], [-2.67, 3.81, 16.44], [-5.36, 1.96, 16.44], [-0.8, 3.65, 16.44], [-3.48, 2.11, 16.44], [-5.36, 4.75, 18.09], [-2.68, 1.01, 18.09], [-3.18, 4.67, 18.09], [-0.5, 1.09, 18.09], [-2.67, 3.81, 19.73], [-5.36, 1.96, 19.73], [-0.8, 3.65, 19.73], [-3.48, 2.11, 19.73], [-5.37, 4.77, 21.39], [-2.69, 0.99, 21.33], [-3.18, 4.66, 21.38], [-0.53, 1.09, 21.34], [-2.7, 3.79, 23.01], [-5.31, 2.02, 23.0], [-0.81, 3.65, 23.09], [-3.42, 2.08, 22.98], [-6.37, 4.86, 24.74], [-2.55, 0.98, 24.63], [-3.34, 4.56, 24.62], [-0.45, 0.99, 24.57], [-7.98, 3.59, 6.87], [-10.66, 2.18, 6.87], [-6.23, 3.67, 6.55], [-8.91, 2.1, 6.55], [-0.03, 4.79, 8.14], [-8.08, 0.98, 8.14], [-8.59, 4.67, 8.26], [-5.9, 1.09, 8.26], [-8.04, 3.79, 9.9], [-10.72, 1.97, 9.9], [-6.15, 3.68, 9.85], [-8.83, 2.08, 9.85], [-10.73, 4.75, 11.51], [-8.05, 1.01, 11.51], [-8.55, 4.67, 11.51], [-5.87, 1.09, 11.51], [-8.04, 3.81, 13.15], [-10.73, 1.96, 13.15], [-6.16, 3.65, 13.15], [-8.85, 2.11, 13.15], [-10.73, 4.75, 14.8], [-8.05, 1.01, 14.8], [-8.55, 4.67, 14.8], [-5.87, 1.09, 14.8], [-8.04, 3.81, 16.44], [-10.73, 1.96, 16.44], [-6.16, 3.65, 16.44], [-8.85, 2.11, 16.44], [-10.73, 4.75, 18.09], [-8.05, 1.01, 18.09], [-8.55, 4.67, 18.09], [-5.87, 1.09, 18.09], [-8.04, 3.81, 19.73], [-10.73, 1.96, 19.73], [-6.16, 3.65, 19.73], [-8.85, 2.11, 19.73], [-0.03, 4.76, 21.37], [-8.06, 1.03, 21.43], [-8.61, 4.71, 21.29], [-5.87, 1.1, 21.4], [-8.11, 3.81, 22.86], [-0.03, 1.93, 22.97], [-6.24, 3.64, 22.97], [-8.92, 2.15, 23.04], [-10.57, 4.73, 24.63], [-8.64, 1.43, 25.09], [-8.49, 4.93, 24.39], [-5.52, 1.23, 24.71], [-9.8, 4.42, 49.45], [-0.38, 0.1, 48.81], [-8.48, 0.1, 48.81], [-7.07, 4.42, 48.0], [-1.79, 4.42, 47.99], [-9.8, 0.09, 47.09], [-3.11, 0.09, 47.16], [-5.76, 0.1, 47.16], [-4.43, 4.41, 46.4], [-0.36, 4.42, 46.29], [-8.5, 4.42, 46.29], [-7.09, 0.1, 45.49], [-1.78, 0.1, 45.49], [-9.8, 4.42, 44.63], [-3.15, 4.42, 44.64], [-5.71, 4.42, 44.64], [-4.43, 0.09, 43.82], [-0.37, 0.09, 43.82], [-8.49, 0.1, 43.82], [-7.12, 4.42, 42.98], [-1.75, 4.42, 42.98], [-9.8, 0.1, 42.14], [-3.13, 0.1, 42.14], [-5.74, 0.09, 42.14], [-4.43, 4.42, 41.3], [-0.37, 4.41, 41.3], [-8.49, 4.42, 41.3], [-7.12, 0.09, 40.46], [-1.75, 0.09, 40.46], [-9.8, 4.42, 39.62], [-3.13, 4.42, 39.62], [-5.74, 4.41, 39.62], [-4.43, 0.09, 38.78], [-0.37, 0.09, 38.78], [-8.49, 0.1, 38.78], [-7.12, 4.42, 37.95], [-1.75, 4.42, 37.94], [-9.8, 0.1, 37.1], [-3.13, 0.1, 37.1], [-5.74, 0.09, 37.11], [-4.43, 4.42, 36.27], [-0.37, 4.41, 36.27], [-8.49, 4.42, 36.27], [-7.12, 0.09, 35.43], [-1.75, 0.09, 35.43], [-9.8, 1.54, 34.59], [-3.13, 1.54, 34.59], [-5.74, 1.53, 34.59], [-4.43, 0.09, 33.75], [-0.37, 0.09, 33.75], [-8.49, 0.1, 33.75], [-7.12, 4.42, 32.91], [-1.75, 4.42, 32.91], [-9.8, 0.09, 32.06], [-3.12, 0.1, 32.1], [-5.74, 0.09, 32.1], [-4.43, 4.42, 31.27], [-0.34, 4.42, 31.24], [-8.52, 4.42, 31.25], [-7.14, 0.1, 30.39], [-1.72, 0.1, 30.4], [-9.81, 1.53, 29.49], [-3.13, 1.54, 29.62], [-5.73, 1.54, 29.62], [-4.43, 0.1, 28.82], [-0.39, 0.09, 28.72], [-8.49, 0.08, 28.74], [-7.15, 4.41, 27.91], [-1.71, 4.41, 27.92], [-3.13, 0.14, 27.13], [-5.71, 0.05, 27.18], [-4.21, 4.42, 26.29], [-9.8, 1.54, 49.45], [-0.38, 2.98, 48.81], [-8.48, 2.98, 48.81], [-7.07, 1.54, 48.0], [-1.79, 1.54, 47.99], [-9.8, 2.98, 47.09], [-3.11, 2.97, 47.16], [-5.76, 2.98, 47.16], [-4.43, 1.53, 46.4], [-0.36, 1.53, 46.29], [-8.5, 1.54, 46.29], [-7.09, 2.98, 45.49], [-1.78, 2.98, 45.49], [-9.8, 1.54, 44.63], [-3.15, 1.54, 44.64], [-5.71, 1.54, 44.64], [-4.43, 2.98, 43.82], [-0.37, 2.97, 43.82], [-8.49, 2.98, 43.82], [-7.12, 1.54, 42.98], [-1.75, 1.54, 42.98], [-9.8, 2.98, 42.14], [-3.13, 2.98, 42.14], [-5.74, 2.97, 42.14], [-4.43, 1.53, 41.3], [-0.37, 1.53, 41.3], [-8.49, 1.54, 41.3], [-7.12, 2.98, 40.46], [-1.75, 2.98, 40.46], [-9.8, 1.54, 39.62], [-3.13, 1.54, 39.62], [-5.74, 1.53, 39.62], [-4.43, 2.98, 38.78], [-0.37, 2.97, 38.78], [-8.49, 2.98, 38.78], [-7.12, 1.54, 37.95], [-1.75, 1.54, 37.94], [-9.8, 2.98, 37.1], [-3.13, 2.98, 37.1], [-5.74, 2.97, 37.11], [-4.43, 1.53, 36.27], [-0.37, 1.53, 36.27], [-8.49, 1.54, 36.27], [-7.12, 2.98, 35.43], [-1.75, 2.98, 35.43], [-9.8, 4.42, 34.59], [-3.13, 4.42, 34.59], [-5.74, 4.41, 34.59], [-4.43, 2.98, 33.75], [-0.37, 2.97, 33.75], [-8.49, 2.98, 33.75], [-7.12, 1.54, 32.91], [-1.75, 1.54, 32.91], [-9.8, 2.97, 32.06], [-3.12, 2.98, 32.1], [-5.74, 2.98, 32.1], [-4.43, 1.54, 31.27], [-0.35, 1.53, 31.24], [-8.52, 1.53, 31.24], [-7.14, 2.97, 30.39], [-1.72, 2.97, 30.4], [-9.79, 4.41, 29.49], [-3.13, 4.42, 29.62], [-5.73, 4.41, 29.63], [-4.43, 2.98, 28.82], [-0.39, 2.97, 28.73], [-8.49, 2.98, 28.75], [-7.27, 1.55, 27.76], [-1.68, 1.54, 27.86], [-3.14, 2.93, 27.13], [-5.71, 3.02, 27.13], [-4.63, 1.52, 26.35]], "relaxed_positions_A": [[-2.61, 3.59, 6.87], [-5.29, 2.18, 6.87], [-0.86, 3.67, 6.55], [-3.54, 2.1, 6.55], [-5.39, 4.79, 8.14], [-2.71, 0.98, 8.14], [-3.22, 4.67, 8.26], [-0.54, 1.09, 8.26], [-2.67, 3.79, 9.9], [-5.35, 1.97, 9.9], [-0.78, 3.68, 9.85], [-3.47, 2.08, 9.85], [-5.36, 4.75, 11.51], [-2.68, 1.01, 11.51], [-3.18, 4.67, 11.51], [-0.5, 1.09, 11.51], [-2.67, 3.81, 13.15], [-5.36, 1.96, 13.15], [-0.8, 3.65, 13.15], [-3.48, 2.11, 13.15], [-5.36, 4.75, 14.8], [-2.68, 1.01, 14.8], [-3.18, 4.67, 14.8], [-0.5, 1.09, 14.8], [-2.67, 3.81, 16.44], [-5.36, 1.96, 16.44], [-0.8, 3.65, 16.44], [-3.48, 2.11, 16.44], [-5.36, 4.75, 18.09], [-2.68, 1.01, 18.09], [-3.18, 4.67, 18.09], [-0.5, 1.09, 18.09], [-2.67, 3.81, 19.73], [-5.36, 1.96, 19.73], [-0.8, 3.65, 19.73], [-3.48, 2.11, 19.73], [-5.36, 4.76, 21.4], [-2.69, 1.01, 21.35], [-3.18, 4.67, 21.38], [-0.52, 1.1, 21.34], [-2.72, 3.81, 23.03], [-5.31, 2.02, 23.01], [-0.82, 3.67, 23.11], [-3.43, 2.11, 22.99], [-6.36, 4.89, 24.74], [-2.57, 0.99, 24.63], [-3.39, 4.62, 24.63], [-0.47, 1.02, 24.57], [-7.98, 3.59, 6.87], [-10.66, 2.18, 6.87], [-6.23, 3.67, 6.55], [-8.91, 2.1, 6.55], [-0.03, 4.79, 8.14], [-8.08, 0.98, 8.14], [-8.59, 4.67, 8.26], [-5.9, 1.09, 8.26], [-8.04, 3.79, 9.9], [-10.72, 1.97, 9.9], [-6.15, 3.68, 9.85], [-8.83, 2.08, 9.85], [-10.73, 4.75, 11.51], [-8.05, 1.01, 11.51], [-8.55, 4.67, 11.51], [-5.87, 1.09, 11.51], [-8.04, 3.81, 13.15], [-10.73, 1.96, 13.15], [-6.16, 3.65, 13.15], [-8.85, 2.11, 13.15], [-10.73, 4.75, 14.8], [-8.05, 1.01, 14.8], [-8.55, 4.67, 14.8], [-5.87, 1.09, 14.8], [-8.04, 3.81, 16.44], [-10.73, 1.96, 16.44], [-6.16, 3.65, 16.44], [-8.85, 2.11, 16.44], [-10.73, 4.75, 18.09], [-8.05, 1.01, 18.09], [-8.55, 4.67, 18.09], [-5.87, 1.09, 18.09], [-8.04, 3.81, 19.73], [-10.73, 1.96, 19.73], [-6.16, 3.65, 19.73], [-8.85, 2.11, 19.73], [-0.03, 4.76, 21.37], [-8.06, 1.03, 21.45], [-8.61, 4.71, 21.28], [-5.87, 1.1, 21.4], [-8.1, 3.82, 22.85], [-0.02, 1.95, 22.98], [-6.23, 3.65, 22.98], [-8.91, 2.17, 23.04], [-10.52, 4.8, 24.57], [-8.58, 1.47, 25.11], [-8.46, 4.95, 24.35], [-5.53, 1.2, 24.71], [-9.8, 4.4, 49.52], [-0.38, 0.08, 48.88], [-8.49, 0.08, 48.88], [-7.07, 4.41, 48.07], [-1.79, 4.4, 48.06], [-9.8, 0.08, 47.16], [-3.11, 0.08, 47.23], [-5.76, 0.08, 47.23], [-4.43, 4.4, 46.47], [-0.36, 4.4, 46.35], [-8.5, 4.4, 46.35], [-7.09, 0.08, 45.56], [-1.78, 0.08, 45.56], [-9.8, 4.4, 44.7], [-3.15, 4.4, 44.71], [-5.71, 4.41, 44.71], [-4.43, 0.08, 43.89], [-0.37, 0.08, 43.88], [-8.5, 0.09, 43.89], [-7.12, 4.4, 43.05], [-1.75, 4.4, 43.05], [-9.8, 0.08, 42.21], [-3.13, 0.09, 42.21], [-5.74, 0.08, 42.21], [-4.43, 4.4, 41.37], [-0.37, 4.4, 41.37], [-8.5, 4.41, 41.37], [-7.12, 0.08, 40.53], [-1.75, 0.08, 40.53], [-9.8, 4.4, 39.69], [-3.13, 4.41, 39.69], [-5.74, 4.4, 39.69], [-4.43, 0.08, 38.85], [-0.37, 0.08, 38.85], [-8.5, 0.09, 38.85], [-7.12, 4.4, 38.01], [-1.75, 4.4, 38.01], [-9.8, 0.08, 37.17], [-3.13, 0.09, 37.17], [-5.74, 0.08, 37.17], [-4.43, 4.4, 36.34], [-0.37, 4.4, 36.33], [-8.5, 4.41, 36.34], [-7.12, 0.08, 35.5], [-1.75, 0.08, 35.5], [-9.8, 1.52, 34.66], [-3.13, 1.53, 34.66], [-5.74, 1.52, 34.66], [-4.43, 0.08, 33.82], [-0.37, 0.08, 33.82], [-8.5, 0.09, 33.82], [-7.12, 4.4, 32.98], [-1.75, 4.4, 32.98], [-9.8, 0.08, 32.12], [-3.13, 0.08, 32.16], [-5.74, 0.08, 32.16], [-4.43, 4.4, 31.34], [-0.35, 4.4, 31.29], [-8.52, 4.4, 31.29], [-7.13, 0.09, 30.43], [-1.73, 0.09, 30.45], [-9.8, 1.52, 29.54], [-3.14, 1.52, 29.67], [-5.73, 1.52, 29.67], [-4.43, 0.08, 28.87], [-0.4, 0.08, 28.79], [-8.48, 0.07, 28.8], [-7.14, 4.39, 27.94], [-1.73, 4.39, 27.99], [-3.16, 0.1, 27.18], [-5.69, 0.04, 27.19], [-4.22, 4.41, 26.33], [-9.8, 1.52, 49.52], [-0.38, 2.96, 48.88], [-8.49, 2.96, 48.88], [-7.07, 1.52, 48.07], [-1.79, 1.52, 48.06], [-9.8, 2.96, 47.16], [-3.11, 2.96, 47.23], [-5.76, 2.96, 47.23], [-4.43, 1.52, 46.47], [-0.36, 1.52, 46.35], [-8.5, 1.52, 46.35], [-7.09, 2.96, 45.56], [-1.78, 2.96, 45.56], [-9.8, 1.52, 44.7], [-3.15, 1.52, 44.71], [-5.71, 1.52, 44.71], [-4.43, 2.96, 43.89], [-0.37, 2.96, 43.88], [-8.5, 2.97, 43.89], [-7.12, 1.52, 43.05], [-1.75, 1.52, 43.05], [-9.8, 2.96, 42.21], [-3.13, 2.97, 42.21], [-5.74, 2.96, 42.21], [-4.43, 1.52, 41.37], [-0.37, 1.52, 41.37], [-8.5, 1.53, 41.37], [-7.12, 2.96, 40.53], [-1.75, 2.96, 40.53], [-9.8, 1.52, 39.69], [-3.13, 1.53, 39.69], [-5.74, 1.52, 39.69], [-4.43, 2.96, 38.85], [-0.37, 2.96, 38.85], [-8.5, 2.97, 38.85], [-7.12, 1.52, 38.01], [-1.75, 1.52, 38.01], [-9.8, 2.96, 37.17], [-3.13, 2.97, 37.17], [-5.74, 2.96, 37.17], [-4.43, 1.52, 36.34], [-0.37, 1.52, 36.33], [-8.5, 1.53, 36.34], [-7.12, 2.96, 35.5], [-1.75, 2.96, 35.5], [-9.8, 4.4, 34.66], [-3.13, 4.41, 34.66], [-5.74, 4.4, 34.66], [-4.43, 2.96, 33.82], [-0.37, 2.96, 33.82], [-8.5, 2.97, 33.82], [-7.12, 1.52, 32.98], [-1.75, 1.52, 32.98], [-9.8, 2.96, 32.12], [-3.13, 2.96, 32.16], [-5.74, 2.96, 32.16], [-4.43, 1.52, 31.33], [-0.35, 1.52, 31.29], [-8.52, 1.52, 31.29], [-7.13, 2.95, 30.44], [-1.74, 2.96, 30.45], [-9.8, 4.4, 29.55], [-3.13, 4.4, 29.68], [-5.73, 4.4, 29.67], [-4.43, 2.96, 28.85], [-0.4, 2.96, 28.79], [-8.48, 2.97, 28.81], [-7.29, 1.53, 27.78], [-1.7, 1.52, 27.89], [-3.16, 2.92, 27.15], [-5.68, 2.99, 27.15], [-4.62, 1.5, 26.36]], "largest_force_eV_per_A": 0.073}, "notes_on_the_results": {"warnings": ["The slab of MgMoN₂ carries a field, by which its levels are put 0.13 eV higher at the interface than in its middle. The values are less sure for that.", "Alone, the slab of MgMoN₂ has states deep in its gap, as a face that isn't fully reconstructed does. Its bare levels, the dipole and the work may therefore be far from a real surface's, and so may the line-up where the crystals hardly bond.", "The joined cell has next to no gap in r²SCAN, so the offsets depend on how the states there are filled."]}, "run_times": ["structure search with the learned potential PET-MAD and D3 (240 atoms): 430 s on 16 vCPUs (Intel Xeon).", "r²SCAN+rVV10 potentials and edges of a bulk crystal in our DFT code, 2 runs (8 atoms): 4 to 5 s each on 16 vCPUs (AMD EPYC).", "HSE06 band edges of a bulk crystal in our DFT code, 2 runs (8 atoms): 5 to 9 s each on 16 vCPUs (AMD EPYC).", "r²SCAN+rVV10 relaxation of a slab in our DFT code, 5 runs (96 to 240 atoms): 66 to 2,049 s each on 16 vCPUs (AMD EPYC, Intel Xeon).", "r²SCAN+rVV10 single point of a slab in our DFT code, 5 runs (96 to 240 atoms): 23 to 634 s each on 16 vCPUs (AMD EPYC, Intel Xeon)."]}